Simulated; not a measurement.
{"material": "I-42d SiO₂(001) on Fm-3m SrS(100)", "family": "junctions of semiconductors and insulators", "design": {"substrate": "SrS", "film": "SiO2 I-42d", "fit": 1}, "method": "One abrupt interface between two stoichiometric slabs in vacuum, at 0 K, with the film strained to the substrate. Indices are on the axes of each space group's standard setting. Each crystal was relaxed beforehand in r²SCAN+rVV10 in VASP. The learned potential PET-MAD ranked its faces and endings, and with D3 chose the arrangement, and but for magnetic metals and some other magnets set the film's thinning and inner displacements and each slab's far face, which DFT holds as they are. r²SCAN+rVV10 in our DFT code (PAW, 480 eV, dipole correction) relaxed up to 6 Å on each side of the interface, and the same atoms of each slab alone, for up to three pairs of endings. The values are those of the pair with the highest work of separation less the cost of its two cuts, which is the potential's less what the bare slabs gain in DFT. That pair's bare film is then compared, by its shape, with a table, made once beforehand, of the substrates that this library's calculations relaxed for the same cut of its face. Here the most like of them lies clearly above the lowest in a cell that tiles this one, of those with no more paired anions. So the film is also started from that lowest slab, strained to fit, and relaxed and run in the same way as the search's. It ends 0.87 J/m² lower, so the work of separation, the film's bare levels and the dipole are that film's. The field that carries the film's band edges to the interface in the joined cell is still fitted with the search's own film. Band edges are those of the unstrained bulk crystals in HSE06, plus any spin–orbit shift, lined up by the atoms' potentials in each slab's middle, and followed to the interface along any field there. The spin–orbit shifts of SrS are from r²SCAN in VASP.", "check_against_measurements": {"summary": "The valence offsets were compared with published measurements on 103 pairs, whatever face was measured, and the conduction offsets on 40, many of them derived from measured gaps. They were 0.91 and 0.93 eV off (root mean square). Half of the valence offsets were within 0.38 eV, but 19 missed by over 1 eV, and the worst by 3.9 eV. Sorted afterwards, those with a face that is said to be made neutral by a partly filled plane, or with a warning of a field, did no better than predicting no change, and those with a gap of over 6 eV were about 1.2 eV off. The work and the dipole are unchecked. About a fifth of the library was added after this comparison: most of its magnets, ordered alloys and semimetals, every crystal of over 24 atoms, and those with Pr, Nd or a noble gas.", "properties": {"valence offset": {"bar": "missed, with a mean error in a change of 0.92 eV, against a bar of 0.35 and 1.76 for predicting no change", "least_change_taken_as_resolved": "0.95 eV"}, "conduction offset": {"bar": "missed, with a mean error in a change of 0.70 eV, against a bar of 0.35 and 1.42 for predicting no change", "least_change_taken_as_resolved": "0.95 eV"}}}, "known_limit": "Our DFT code often warns that a k-mesh, which is shifted off Γ, lacks the crystal's symmetry. For 107 bulk crystals with that warning, the HSE06 gaps were within 0.1 eV of VASP's. Its effect on the slabs is untested.", "warnings": ["Nothing tests how far the two crystals would react in time, or whether this interface could be grown. Other faces, endings or oxygen contents can give very different values."], "caution": "Some of these results are doubtful; see the notes after them.", "substrate": {"formula": "SrS", "space_group": "Fm-3m", "lattice_lengths_A": [6.025, 6.025, 6.025], "face": "(100)", "cells_in_the_ending": 1, "outer_planes_before_relaxing": "SrS, SrS at 3.0 Å", "on_the_relaxed_bare_face": "each element's outermost atom lies at a depth of 0.0 Å for S and 0.1 Å for Sr", "hse06_gap_eV": 3.42, "r2scan_rvv10_gap_without_spin_orbit_coupling_eV": 2.86, "spin_orbit_coupling_included": true, "bare_ionisation_energy_eV": 5.22, "bare_electron_affinity_eV": 1.8}, "film": {"formula": "SiO2", "space_group": "I-42d", "lattice_lengths_A": [4.886, 4.886, 7.298], "face": "(001)", "cells_in_the_ending": 1, "outer_planes_before_relaxing": "O, Si at 0.9 Å, O₂ at 1.8 Å, Si at 2.7 Å (the cut goes through a plane of O₂, and leaves it partly filled, with O)", "on_the_relaxed_bare_face": "each element's outermost atom lies at a depth of 0.0 Å for O and 1.1 Å for Si", "note": "The lattice lengths are the unstrained crystal's, and the bare levels the strained film's.", "hse06_gap_eV": 7.83, "r2scan_rvv10_gap_without_spin_orbit_coupling_eV": 6.53, "spin_orbit_coupling_included": false, "bare_ionisation_energy_eV": 9.78, "bare_electron_affinity_eV": 1.95}, "fit": "4 cells of SiO₂(001) on 5 of SrS(100), with [100] along [01-3], in 90.7 Å² and 180 atoms; the film is strained by −2.5% and −2.5% in the plane and +1.3% along its normal", "values": {"valence_offset_eV": -3.15, "conduction_offset_eV": 1.26, "work_of_separation_J_per_m2": 0.6, "shortest_distance_across_A": 2.1, "interface_dipole_eV": 1.42, "alignment": "straddling (type I), with the lower conduction edge in SrS and the higher valence edge in SrS"}, "standard_errors": {}, "definitions": {"valence_offset_eV": "The film's valence edge less the substrate's.", "conduction_offset_eV": "The film's conduction edge less the substrate's.", "work_of_separation_J_per_m2": "The energy to part the interface into two relaxed slabs, with the film still strained.", "shortest_distance_across_A": "The shortest distance between an atom of the substrate and one of the film.", "interface_dipole_eV": "How far joining raises the film's levels against the substrate's, from where a common vacuum level puts them."}, "search": ["the learned potential PET-MAD, with D3's dispersion, relaxed 32 placings, and has a work of separation of 1.48 J/m² for this one, against its own bare slabs", "SrS ends, before relaxing and in one cell of its face, in SrS, SrS at 3.0 Å", "SiO₂ ends, before relaxing and in one cell of its face, in O, Si at 0.9 Å, O₂ at 1.8 Å, Si at 2.7 Å (the cut goes through a plane of O₂, and leaves it partly filled, with O)"], "other_endings": [], "bonding": "shortest distance across 2.10 Å (Si–S, the film's atom first); contacts within 1.17 times their covalent radii and 0.7 Å of both atoms' shortest: Si–S 2.2 per nm² at 2.10 Å, O–Sr 5.5 per nm² at 2.33–2.72 Å, Si–Sr 1.1 per nm² at 3.20 Å", "structure": {"cell_A": [[4.26, 8.521, 0.0], [-8.521, 4.26, 0.0], [0.0, 0.0, 50.4]], "symbols": "Sr S Sr S Sr S Sr S Sr S Sr S Sr S Sr S Sr S Sr S Sr S Sr S Sr S Sr S Sr S Sr S Sr S Sr S Sr S Sr S Sr S Sr S Sr S Sr S Sr S Sr S Sr S Sr S Sr S Sr S O Si O O Si O O Si O O Si O O Si O O Si O O Si O O Si O O Si O O Si O O Si O O Si O O Si O O Si O O Si O O Si O O Si O O Si O O Si O O Si O O Si O O Si O O Si O O Si O O Si O O Si O O Si O O Si O O Si O O Si O O Si O O Si O O Si O O Si O O Si O O Si O O Si O O Si O O Si O O Si O", "substrate_atoms": 60, "positions_from_the_learned_potential_A": [[-2.13, 6.39, 7.6], [-4.26, 8.52, 7.55], [-4.26, 4.26, 10.54], [-2.13, 6.39, 10.56], [-2.13, 6.39, 13.56], [-4.26, 4.26, 13.56], [-4.26, 4.26, 16.57], [-2.13, 6.39, 16.57], [-2.16, 6.4, 19.57], [-4.26, 4.27, 19.69], [-4.2, 3.69, 22.78], [-2.32, 6.13, 23.37], [-2.13, 10.65, 7.6], [-8.52, 4.26, 7.55], [-4.26, 8.52, 10.54], [-2.13, 10.65, 10.56], [-2.13, 10.65, 13.56], [-4.26, 8.52, 13.56], [-4.26, 8.52, 16.57], [-2.13, 10.65, 16.57], [-2.16, 10.57, 19.55], [-4.27, 8.43, 19.48], [-4.22, 9.31, 24.09], [-2.24, 10.47, 22.35], [-6.39, 6.39, 7.6], [0.0, 4.26, 7.55], [-8.52, 4.26, 10.54], [-6.39, 6.39, 10.56], [-6.39, 6.39, 13.56], [0.0, 0.0, 13.56], [0.0, 0.0, 16.57], [-6.39, 6.39, 16.57], [-6.36, 6.41, 19.53], [-8.45, 4.28, 19.55], [-4.23, 12.69, 22.64], [-6.33, 6.77, 23.67], [2.13, 6.39, 7.6], [0.0, 8.52, 7.55], [0.0, 4.26, 10.54], [2.13, 6.39, 10.56], [2.13, 6.39, 13.56], [-0.0, 4.26, 13.56], [-0.0, 4.26, 16.57], [2.13, 6.39, 16.57], [2.2, 6.35, 19.65], [0.02, 4.29, 19.63], [0.03, 4.33, 22.77], [2.07, 6.38, 22.59], [-2.13, 2.13, 7.6], [-4.26, 4.26, 7.55], [0.0, 8.52, 10.54], [-2.13, 2.13, 10.56], [-2.13, 2.13, 13.56], [-0.0, 8.52, 13.56], [-0.0, 8.52, 16.57], [-2.13, 2.13, 16.57], [-2.08, 2.12, 19.55], [0.02, 8.46, 19.6], [0.16, 8.61, 22.7], [-1.8, 2.13, 22.35], [-5.49, 5.6, 42.85], [-4.59, 6.29, 41.85], [-3.23, 5.7, 41.26], [-2.78, 11.88, 40.98], [-4.16, 12.19, 40.2], [-4.15, 2.99, 39.5], [-6.44, 6.78, 39.07], [-7.55, 5.87, 38.35], [-6.84, 4.75, 37.42], [-4.22, 4.69, 37.45], [-5.52, 4.71, 36.5], [-5.5, 6.03, 35.58], [-5.54, 3.39, 35.58], [-4.45, 6.84, 34.65], [-3.65, 5.79, 33.73], [-3.13, 12.15, 33.73], [-4.45, 12.17, 32.81], [-4.44, 2.84, 31.88], [-6.6, 6.58, 31.88], [-7.65, 5.78, 30.96], [-6.87, 4.89, 29.89], [-4.27, 4.7, 30.12], [-5.52, 4.39, 29.18], [-5.19, 5.09, 27.75], [-1.49, 11.34, 28.85], [-4.78, 6.56, 27.25], [-3.88, 6.57, 25.89], [-3.52, 12.11, 27.35], [-4.34, 12.57, 26.02], [0.39, 1.36, 25.78], [-3.36, 9.86, 42.85], [-2.46, 10.55, 41.85], [-1.1, 9.96, 41.26], [-4.91, 7.62, 40.98], [-6.29, 7.93, 40.2], [-2.02, 7.25, 39.5], [-4.31, 11.04, 39.07], [-5.42, 10.13, 38.35], [-4.71, 9.01, 37.42], [-2.09, 8.95, 37.45], [-3.39, 8.97, 36.5], [-3.37, 10.29, 35.58], [-3.41, 7.65, 35.58], [-2.32, 11.1, 34.65], [-1.52, 10.06, 33.73], [-5.26, 7.89, 33.73], [-6.58, 7.91, 32.81], [-2.31, 7.1, 31.88], [-4.47, 10.84, 31.88], [-5.52, 10.04, 30.96], [-4.68, 9.09, 29.98], [-2.12, 8.75, 29.9], [-3.46, 8.67, 29.02], [-3.14, 9.57, 27.7], [-3.93, 7.27, 28.4], [-2.36, 11.0, 27.52], [-1.38, 11.03, 26.25], [-6.16, 7.28, 26.77], [1.29, 2.67, 25.57], [-4.07, 11.63, 24.79], [-1.23, 3.47, 42.85], [-0.33, 4.16, 41.85], [1.03, 3.57, 41.26], [1.48, 9.75, 40.98], [0.1, 10.06, 40.2], [0.11, 0.86, 39.5], [-2.18, 4.65, 39.07], [-3.29, 3.74, 38.35], [-2.58, 2.62, 37.42], [0.04, 2.56, 37.45], [-1.26, 2.58, 36.5], [-1.24, 3.9, 35.58], [-1.28, 1.26, 35.58], [-0.19, 4.71, 34.65], [0.61, 3.66, 33.73], [1.13, 10.02, 33.73], [-0.19, 10.04, 32.81], [-0.18, 0.71, 31.88], [-2.34, 4.45, 31.88], [-3.39, 3.65, 30.96], [-2.59, 2.72, 29.94], [0.06, 2.66, 30.16], [-1.19, 2.57, 29.15], [-1.0, 3.69, 28.0], [-1.25, 1.12, 28.47], [-0.35, 4.75, 27.01], [0.33, 4.01, 25.68], [-3.15, 1.98, 26.92], [-4.1, 2.48, 25.72], [-3.55, 4.03, 25.3], [0.9, 7.73, 42.85], [1.8, 8.42, 41.85], [3.16, 7.83, 41.26], [-0.65, 5.49, 40.98], [-2.03, 5.8, 40.2], [2.24, 5.12, 39.5], [-0.05, 8.91, 39.07], [-1.16, 8.0, 38.35], [-0.45, 6.88, 37.42], [2.17, 6.82, 37.45], [0.87, 6.84, 36.5], [0.89, 8.16, 35.58], [0.86, 5.52, 35.58], [1.94, 8.97, 34.65], [2.74, 7.92, 33.73], [-1.0, 5.76, 33.73], [-2.32, 5.78, 32.81], [1.95, 4.97, 31.88], [-0.21, 8.71, 31.88], [-1.26, 7.91, 30.96], [-0.45, 6.8, 30.07], [2.15, 6.69, 29.91], [0.8, 6.82, 29.03], [0.77, 8.23, 28.25], [0.65, 5.68, 27.87], [1.84, 9.16, 27.47], [2.57, 8.33, 26.31], [-1.55, 5.58, 26.33], [-2.81, 5.5, 25.33], [0.18, 10.2, 24.38]], "relaxed_positions_A": [[-2.13, 6.39, 7.6], [-4.26, 8.52, 7.55], [-4.26, 4.26, 10.54], [-2.13, 6.39, 10.56], [-2.13, 6.39, 13.56], [-4.26, 4.26, 13.56], [-4.26, 4.26, 16.57], [-2.13, 6.39, 16.57], [-2.16, 6.41, 19.53], [-4.26, 4.28, 19.72], [-4.18, 3.72, 22.77], [-2.3, 6.15, 23.42], [-2.13, 10.65, 7.6], [-8.52, 4.26, 7.55], [-4.26, 8.52, 10.54], [-2.13, 10.65, 10.56], [-2.13, 10.65, 13.56], [-4.26, 8.52, 13.56], [-4.26, 8.52, 16.57], [-2.13, 10.65, 16.57], [-2.15, 10.57, 19.55], [-4.27, 8.44, 19.51], [-4.26, 9.34, 24.01], [-2.22, 10.49, 22.36], [-6.39, 6.39, 7.6], [0.0, 4.26, 7.55], [-8.52, 4.26, 10.54], [-6.39, 6.39, 10.56], [-6.39, 6.39, 13.56], [0.0, 0.0, 13.56], [0.0, 0.0, 16.57], [-6.39, 6.39, 16.57], [-6.36, 6.41, 19.49], [-8.45, 4.28, 19.56], [-4.23, 12.69, 22.59], [-6.36, 6.79, 23.72], [2.13, 6.39, 7.6], [0.0, 8.52, 7.55], [0.0, 4.26, 10.54], [2.13, 6.39, 10.56], [2.13, 6.39, 13.56], [0.0, 4.26, 13.56], [0.0, 4.26, 16.57], [2.13, 6.39, 16.57], [2.2, 6.36, 19.64], [0.02, 4.29, 19.65], [0.04, 4.33, 22.68], [2.06, 6.41, 22.58], [-2.13, 2.13, 7.6], [-4.26, 4.26, 7.55], [0.0, 8.52, 10.54], [-2.13, 2.13, 10.56], [-2.13, 2.13, 13.56], [0.0, 8.52, 13.56], [0.0, 8.52, 16.57], [-2.13, 2.13, 16.57], [-2.09, 2.11, 19.55], [0.01, 8.47, 19.62], [0.15, 8.63, 22.73], [-1.79, 2.13, 22.37], [-5.52, 5.61, 42.86], [-4.62, 6.29, 41.86], [-3.26, 5.71, 41.27], [-2.81, 11.89, 41.0], [-4.19, 12.2, 40.21], [-4.17, 3.0, 39.51], [-6.46, 6.79, 39.08], [-7.58, 5.88, 38.36], [-6.87, 4.76, 37.43], [-4.25, 4.7, 37.46], [-5.55, 4.72, 36.51], [-5.53, 6.04, 35.59], [-5.56, 3.4, 35.59], [-4.48, 6.85, 34.67], [-3.67, 5.8, 33.74], [-3.16, 12.16, 33.74], [-4.48, 12.17, 32.82], [-4.46, 2.85, 31.89], [-6.63, 6.59, 31.89], [-7.68, 5.78, 30.97], [-6.89, 4.87, 29.93], [-4.29, 4.7, 30.12], [-5.55, 4.41, 29.18], [-5.24, 5.13, 27.77], [-1.51, 11.36, 28.85], [-4.81, 6.6, 27.26], [-3.9, 6.62, 25.92], [-3.55, 12.09, 27.35], [-4.35, 12.59, 26.02], [0.36, 1.39, 25.87], [-3.39, 9.87, 42.86], [-2.49, 10.55, 41.86], [-1.13, 9.97, 41.27], [-4.94, 7.63, 41.0], [-6.32, 7.94, 40.21], [-2.04, 7.26, 39.51], [-4.33, 11.05, 39.08], [-5.45, 10.14, 38.36], [-4.74, 9.02, 37.43], [-2.12, 8.96, 37.46], [-3.42, 8.98, 36.51], [-3.4, 10.3, 35.59], [-3.43, 7.66, 35.59], [-2.35, 11.11, 34.67], [-1.54, 10.06, 33.74], [-5.29, 7.9, 33.74], [-6.61, 7.91, 32.82], [-2.33, 7.11, 31.89], [-4.5, 10.85, 31.89], [-5.55, 10.04, 30.97], [-4.7, 9.1, 29.99], [-2.15, 8.78, 29.94], [-3.48, 8.69, 29.03], [-3.14, 9.58, 27.72], [-3.96, 7.27, 28.45], [-2.37, 11.0, 27.51], [-1.38, 11.04, 26.25], [-6.19, 7.31, 26.81], [1.26, 2.7, 25.61], [-4.07, 11.67, 24.78], [-1.26, 3.48, 42.86], [-0.36, 4.16, 41.86], [1.0, 3.58, 41.27], [1.45, 9.76, 41.0], [0.07, 10.07, 40.21], [0.09, 0.87, 39.51], [-2.2, 4.66, 39.08], [-3.32, 3.75, 38.36], [-2.61, 2.63, 37.43], [0.01, 2.57, 37.46], [-1.28, 2.59, 36.51], [-1.27, 3.91, 35.59], [-1.3, 1.27, 35.59], [-0.22, 4.72, 34.67], [0.59, 3.67, 33.74], [1.1, 10.03, 33.74], [-0.22, 10.04, 32.82], [-0.2, 0.72, 31.89], [-2.37, 4.46, 31.89], [-3.42, 3.65, 30.97], [-2.6, 2.69, 29.99], [0.03, 2.67, 30.16], [-1.22, 2.57, 29.17], [-1.09, 3.7, 28.04], [-1.28, 1.11, 28.51], [-0.4, 4.76, 27.05], [0.28, 4.02, 25.74], [-3.19, 1.95, 26.94], [-4.1, 2.52, 25.73], [-3.57, 4.08, 25.39], [0.87, 7.74, 42.86], [1.77, 8.42, 41.86], [3.13, 7.84, 41.27], [-0.68, 5.5, 41.0], [-2.06, 5.81, 40.21], [2.22, 5.13, 39.51], [-0.07, 8.92, 39.08], [-1.19, 8.01, 38.36], [-0.48, 6.89, 37.43], [2.14, 6.83, 37.46], [0.85, 6.85, 36.51], [0.86, 8.17, 35.59], [0.83, 5.53, 35.59], [1.91, 8.98, 34.67], [2.72, 7.93, 33.74], [-1.03, 5.77, 33.74], [-2.35, 5.78, 32.82], [1.93, 4.98, 31.89], [-0.24, 8.72, 31.89], [-1.28, 7.91, 30.97], [-0.48, 6.8, 30.09], [2.11, 6.72, 29.96], [0.77, 6.82, 29.06], [0.75, 8.22, 28.27], [0.63, 5.64, 27.94], [1.82, 9.15, 27.49], [2.56, 8.32, 26.33], [-1.57, 5.65, 26.4], [-2.82, 5.54, 25.36], [0.22, 10.27, 24.38]], "largest_force_eV_per_A": 0.07}, "notes_on_the_results": {"warnings": ["SiO₂'s bare levels, and so the dipole, are those of its partly filled plane, and may be far from a real surface's. So may the line-up, where the crystals hardly bond.", "The joined cell has rearranged, moving an atom of Sr in SrS by 1.6 Å and an atom of O in SiO₂ by 2.3 Å, and another search could end elsewhere.", "Alone, the slab of SiO₂ has rearranged, moving an atom of O by 2.4 Å. Its bare levels are that slab's, and the work is measured against it.", "The joined cell is the search's own, and wasn't started again from the lower bare film, so it may not be the lowest. A lower one would have a higher work, and could have another line-up and dipole.", "The comparison with measurements had each search's own bare slabs and joined cell, so it doesn't test a work that is found this way."]}, "run_times": ["structure search with the learned potential PET-MAD and D3 (180 atoms): 584 s on 16 vCPUs (AMD EPYC).", "r²SCAN+rVV10 potentials and edges of a bulk crystal in our DFT code, 2 runs (2 to 6 atoms): 4 to 6 s each on 16 vCPUs (AMD EPYC).", "HSE06 band edges of a bulk crystal in our DFT code, 2 runs (2 to 6 atoms): 4 to 8 s each on 16 vCPUs (AMD EPYC).", "r²SCAN+rVV10 relaxation of a slab in our DFT code, 3 runs (60 to 180 atoms): 46 to 376 s each on 16 vCPUs (AMD EPYC).", "r²SCAN+rVV10 single point of a slab in our DFT code, 3 runs (60 to 180 atoms): 25 to 123 s each on 16 vCPUs (AMD EPYC, Intel Xeon).", "r²SCAN+rVV10 relaxation of the film that starts from the table's slab in our DFT code (120 atoms): 200 s on 16 vCPUs (Intel Xeon).", "r²SCAN+rVV10 single point of the film that starts from the table's slab in our DFT code (120 atoms): 55 s on 16 vCPUs (Intel Xeon).", "HSE06 band edges of SrS, at listed points and over the zone, in our DFT code (2 atoms): 5 s on 16 vCPUs (AMD EPYC).", "HSE06 band edges of SiO₂, at listed points and over the zone, in our DFT code (6 atoms): 9 s on 16 vCPUs (AMD EPYC)."]}